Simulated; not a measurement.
{"formula": "Na3Sr3AlAs4", "space_group": "P6_3mc", "property": "orbital make-up of the electronic states", "method": {"name": "r²SCAN+rVV10, with Löwdin's projections of the states", "program": "our DFT code", "known_error": "In our tests on 61 crystals, our DFT code and VASP agreed within 0.05 eV on a centre and 1 point on a share nine times in ten, but another choice of orbitals often changes a share by 10 to 60% of itself, and typically moves a centre by 0.1 eV, or by 0.3 for an early metal's d and 0.7 for a metal's p."}, "notes": ["Our DFT code projects the states on free atoms' orbitals, made orthogonal by Löwdin's method, and our own script averages over energy, so counts and shares are approximate.", "A shell's centre is the mean energy of the middle 80% of its filled states, over all its element's atoms, and its marks are the means around their 10% and 90% points. Its count includes its share of the bonds, so a formally empty shell has one too.", "Energies are from the valence-band top, and states are counted down to −17 eV. A shell may have gaps between its marks, so its centre is a mean and needn't be a level. Weight in a distant band can pull a mark far out, and the centre too.", "The shares of the highest filled and the lowest empty state are means over any states that are degenerate with them. Those within 0.3 eV can differ, since a flatter band nearby can outweigh that state.", "The empty d shell of Sr is projected on for the shares, and not for the counts.", "The d shell of Sr is wide enough to take in part of the neighbours' states, so its weight in the filled states can be too high.", "The remaining notes are on the crystal's structure and ground state.", "The gap in r²SCAN+rVV10 is typically 20 to 30% too narrow, by our tests."], "caution": "Some of these results are doubtful; see the notes after them.", "structure": {"cell": {"a": 9.569, "c": 7.526}, "sites": [["Na", "6c", 0.1344, 0.8656, 0], ["Sr", "6c", 0.4764, 0.5236, 0.3325], ["Al", "2b", "1/3", "2/3", 0.7085], ["As", "2b", "1/3", "2/3", 0.047], ["As", "6c", 0.1895, 0.8105, 0.6128]], "relaxed_in": "r²SCAN+rVV10", "starting_structure": "a guess, made by putting other elements into another crystal's structure, and relaxing or resizing it with learned potentials"}, "values": {"filled_shells": {"Al 3p": {"electrons_per_atom": 2.0, "centre_eV": null, "lower_mark_eV": null, "upper_mark_eV": -1.7}, "As 4s": {"electrons_per_atom": 1.7, "centre_eV": -9.68, "lower_mark_eV": -10.4, "upper_mark_eV": -7.4}, "As 4p": {"electrons_per_atom": 4.7, "centre_eV": -1.4, "lower_mark_eV": -3.1, "upper_mark_eV": -0.5}}, "shares_within_0.3_eV_of_the_valence_band_top_percent": {"As 4p": 89, "Sr 4d": 7, "the rest": 3}, "shares_within_0.3_eV_of_the_conduction_band_bottom_percent": {"Sr 4d": 21, "As 4s": 11, "As 4p": 9, "Al 3p": 4, "the rest": 55}, "shares_of_the_highest_filled_state_percent": {"As 4p": 93, "Sr 4d": 4, "As 4s": 1, "the rest": 2}, "shares_of_the_lowest_empty_state_percent": {"As 4s": 17, "Sr 4d": 16, "As 4p": 4, "Al 3p": 4, "the rest": 60}}, "ground_state": {"method": "r²SCAN+rVV10", "program": "our DFT code", "energy_above_hull_meV_per_atom": 0, "magnetic_order": "none"}, "notes_on_the_results": {"notes": ["Part of Al 3p lies far down, among the s bands, which pull its lower mark down to −9.6 eV, and can pull its centre too, which comes out at −4.57 eV, so neither is given as a value.", "The rest of the states lies in shells that aren't named, such as most elements' outer s, or in no orbital, as between the atoms. At the conduction-band bottom it is so large that the named shells are a poor description. Most metals' empty p shells aren't projected on, so their neighbours' counts and shares take in part of that weight."]}, "run_times": {"this_property": ["Our DFT code, r²SCAN+rVV10 single point with density of states, 2 runs (22 atoms, 36 k-points, 392-point k-mesh for the density of states): 99 s to 1.9 min each on 16 vCPUs (Intel Xeon).", "Of these, the runs added for the analysis of the shells (methods run: r²SCAN+rVV10) used 26 vCPU-minutes.", "Of these, the runs added for the analysis of the band edges (methods run: r²SCAN+rVV10) used 31 vCPU-minutes.", "A calculation may also rest on runs that weren't added for it."]}}